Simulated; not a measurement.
{"material": "P4/mmm TaRu(110) on R-3m RbLaO₂(10-14)", "family": "metals on semiconductors and insulators", "design": {"substrate": "RbLaO2", "film": "TaRu", "fit": 1}, "method": "One abrupt interface between two stoichiometric slabs in vacuum, at 0 K, with the film strained to the substrate. Indices are on the axes of each space group's standard setting. Each crystal was relaxed beforehand in r²SCAN+rVV10 in VASP. The learned potential PET-MAD ranked its faces and endings, and with D3 chose the arrangement, and but for magnetic metals and some other magnets set the film's thinning and inner displacements and each slab's far face, which DFT holds as they are. r²SCAN+rVV10 in our DFT code (PAW, 480 eV, dipole correction) relaxed up to 6 Å on each side of the interface, and the same atoms of each slab alone, for up to three pairs of endings. The values are those of the pair with the highest work of separation less the cost of its two cuts, which is the potential's less what the bare slabs gain in DFT. Band edges are those of the unstrained bulk crystals in HSE06, plus any spin–orbit shift from r²SCAN in VASP, lined up by the atoms' potentials in each slab's middle, and followed to the interface along any field there.", "check_against_measurements": {"summary": "The barriers were compared with published measurements on 249 pairs, whatever face was measured and with a pair's two barriers related by its measured gap, and were 0.45 eV off for electrons and 0.53 for holes (root mean square), with the largest misses on wide gaps. Their differences between two substrates under one metal beat predicting none, though for electrons only narrowly without the gaps of over 5 eV, but those between two metals on one substrate didn't: they were 0.44 eV off against 0.38, though 70% of those measured at 0.2 eV or more had the right sign. The works were compared with those of 62 pairs, mostly from liquid drops on ceramics or glass and then raised by 28% (the median by which the solid metals' calculated surface energies exceed their liquids' measured surface tensions), and were 0.76 J/m² too high on average, most of all on nitrides, SiC and diamond, and their differences were worse than predicting none (1.04 against 0.54 J/m²). The dipole is unchecked. Where two metals' barriers were calculated to differ by 0.65 eV or more, the measured difference was typically a third of that, so a ranking of metals is the calculation's, and may not hold in real contacts. The 25 electron barriers that were calculated at 0.6 eV or less, with 1.5 eV or more for holes, were 0.5 eV too low on average. About a fifth of the library was added after this comparison: most of its magnets, ordered alloys and semimetals, every crystal of over 24 atoms, and those with Pr, Nd or a noble gas. Eleven electron barriers with those metals, seven of them Cr's, were then 0.77 eV off, or 0.43 without Cr on BN, which was 2.2 eV too low. Three more were stopped unfinished.", "properties": {"electron barrier": {"bar": "missed, with an error in a change of substrate of 0.63 eV, against a bar of 0.40 and 1.31 for predicting no change", "least_change_taken_as_resolved": "0.65 eV"}, "hole barrier": {"bar": "missed, with an error in a change of substrate of 0.80 eV, against a bar of 0.40 and 1.71 for predicting no change", "least_change_taken_as_resolved": "0.8 eV"}}, "failed": {"a barrier's change between two metals on one substrate": "an error of 0.44 eV, against a bar of 0.40 and 0.38 for predicting no change", "work of separation": "an error in a change of 1.04 J/m², against a bar of 0.45 and 0.54 for predicting no change"}}, "known_limit": "Against measurements of liquid metals on crystals with a gap, this method's works of separation did worse than predicting no change. They are those of ideal, clean faces, and can be many times the measured ones, above all on diamond, SiC and nitrides. Our DFT code often warns that a k-mesh, which is shifted off Γ, lacks the crystal's symmetry. For 107 bulk crystals with that warning, the HSE06 gaps were within 0.1 eV of VASP's. Its effect on the slabs is untested.", "warnings": ["Nothing tests how far the two crystals would react in time, or whether this interface could be grown. Other faces, endings or oxygen contents can give very different values."], "caution": "Some of these results are doubtful; see the notes after them.", "substrate": {"formula": "RbLaO2", "space_group": "R-3m", "lattice_lengths_A": [3.722, 3.722, 19.47], "face": "(10-14)", "cells_in_the_ending": 1, "outer_planes_before_relaxing": "RbLaO, O at 0.5 Å, RbLaO at 2.8 Å", "on_the_relaxed_bare_face": "each element's outermost atom lies at a depth of 0.0 Å for Rb, 0.1 Å for O and 0.3 Å for La", "hse06_gap_eV": 4.75, "r2scan_rvv10_gap_without_spin_orbit_coupling_eV": 3.78, "spin_orbit_coupling_included": true, "bare_ionisation_energy_eV": 4.5, "bare_electron_affinity_eV": -0.25}, "film": {"formula": "TaRu", "space_group": "P4/mmm", "lattice_lengths_A": [3.042, 3.042, 3.378], "face": "(110)", "cells_in_the_ending": 1, "outer_planes_before_relaxing": "TaRu, TaRu at 2.2 Å", "on_the_relaxed_bare_face": "each element's outermost atom lies at a depth of 0.0 Å for Ta and 0.2 Å for Ru", "note": "The lattice lengths are the unstrained crystal's, and the bare levels the strained film's.", "bare_work_function_eV": 4.76}, "fit": "6 cells of TaRu(110) on 3 of RbLaO₂(10-14), with [1-10] along [3-2-1-1], in 86.9 Å² and 156 atoms; the film is strained by +2.4% and −2.6% in the plane and +0.4% along its normal", "values": {"electron_barrier_eV": 0.92, "hole_barrier_eV": 3.82, "work_of_separation_J_per_m2": 1.72, "shortest_distance_across_A": 1.92, "interface_dipole_eV": 4.09}, "standard_errors": {"electron_barrier_eV": 0.05, "hole_barrier_eV": 0.05, "interface_dipole_eV": 0.05}, "definitions": {"electron_barrier_eV": "The substrate's conduction edge less the Fermi level.", "hole_barrier_eV": "The Fermi level less the substrate's valence edge.", "work_of_separation_J_per_m2": "The energy to part the interface into two relaxed slabs, with the film still strained.", "shortest_distance_across_A": "The shortest distance between an atom of the substrate and one of the film.", "interface_dipole_eV": "How far joining raises the film's levels against the substrate's, from where a common vacuum level puts them.", "standard_errors": "Rough allowances for tied endings, a field in a slab, charge in r²SCAN's bands or a semimetal's gap on the k-mesh. They aren't statistical, and leave out the method's own error."}, "search": ["the learned potential PET-MAD, with D3's dispersion, relaxed 32 placings, and has a work of separation of 1.72 J/m² for this one", "RbLaO₂ ends, before relaxing and in one cell of its face, in RbLaO, O at 0.5 Å, RbLaO at 2.8 Å", "TaRu ends, before relaxing and in one cell of its face, in TaRu, TaRu at 2.2 Å"], "other_endings": [], "bonding": "shortest distance across 1.92 Å (Ta–O, the film's atom first); contacts within 1.17 times their covalent radii and 0.7 Å of both atoms' shortest: Ta–O 3.5 per nm² at 1.92–1.95 Å, Ru–La 3.5 per nm² at 3.02–3.64 Å, Ta–Rb 2.3 per nm² at 3.39–3.44 Å, Ru–Rb 6.9 per nm² at 3.58–3.96 Å, Ta–La 1.2 per nm² at 3.80 Å", "structure": {"cell_A": [[3.722, 7.784, 0.0], [-7.445, 7.784, 0.0], [0.0, 0.0, 44.8]], "symbols": "O Rb La O O Rb La O O Rb La O O Rb La O O Rb La O O Rb La O O Rb La O O Rb La O O Rb La O O Rb La O O Rb La O O Rb La O O Rb La O O Rb La O O Rb La O O Rb La O O Rb La O O Rb La O O Rb La O O Rb La O O Rb La O Ta Ru Ta Ru Ta Ru Ta Ru Ta Ru Ta Ru Ta Ru Ta Ru Ta Ru Ta Ru Ta Ru Ta Ru Ta Ru Ta Ru Ta Ru Ta Ru Ta Ru Ta Ru Ta Ru Ta Ru Ta Ru Ta Ru Ta Ru Ta Ru Ta Ru Ta Ru Ta Ru Ta Ru Ta Ru Ta Ru Ta Ru Ta Ru Ta Ru Ta Ru Ta Ru Ta Ru", "substrate_atoms": 84, "positions_from_the_learned_potential_A": [[-5.58, 7.28, 7.41], [-3.72, 4.9, 7.21], [-0.0, 8.73, 7.53], [-1.86, 10.4, 7.71], [0.0, 9.0, 9.85], [-5.58, 6.66, 10.15], [-1.86, 10.63, 10.08], [-3.72, 12.18, 10.36], [-1.86, 10.75, 12.57], [0.0, 8.45, 12.81], [-3.72, 4.56, 12.81], [-5.58, 6.14, 13.05], [-3.72, 4.75, 15.26], [-1.86, 10.23, 15.5], [-5.58, 6.34, 15.5], [-3.72, 7.92, 15.73], [-5.58, 6.53, 17.95], [-3.72, 4.22, 18.18], [0.0, 8.12, 18.18], [-1.86, 9.7, 18.42], [0.04, 8.31, 20.65], [-5.59, 5.95, 20.93], [-1.86, 9.86, 20.88], [-3.83, 11.45, 21.36], [-1.87, 10.04, 23.2], [-3.77, 7.44, 23.63], [-3.62, 11.38, 23.84], [-1.74, 12.85, 24.36], [1.86, 7.28, 7.41], [-3.72, 12.69, 7.21], [-3.72, 8.73, 7.53], [-5.58, 10.4, 7.71], [-3.72, 9.0, 9.85], [1.86, 6.66, 10.15], [-5.59, 10.63, 10.08], [0.0, 4.4, 10.36], [-5.58, 10.75, 12.57], [-3.72, 8.45, 12.81], [-3.72, 12.34, 12.81], [1.86, 6.14, 13.05], [-3.72, 12.53, 15.26], [-5.58, 10.23, 15.5], [1.86, 6.34, 15.5], [0.0, 0.14, 15.73], [1.86, 6.53, 17.95], [-3.72, 12.01, 18.18], [-3.72, 8.12, 18.18], [-5.58, 9.7, 18.42], [-3.8, 8.3, 20.64], [1.91, 6.08, 21.07], [-5.59, 9.93, 20.77], [0.15, 3.76, 21.17], [-5.92, 10.3, 24.26], [0.01, 0.22, 23.71], [-0.18, 4.19, 23.62], [2.25, 5.64, 24.19], [-1.86, 7.28, 7.41], [0.0, 4.9, 7.21], [-0.0, 0.94, 7.53], [-1.86, 2.61, 7.71], [0.0, 1.22, 9.85], [-1.86, 6.66, 10.15], [-1.86, 2.84, 10.08], [-3.72, 4.4, 10.36], [-1.86, 2.97, 12.57], [-0.0, 0.66, 12.81], [-0.0, 4.56, 12.81], [-1.86, 6.14, 13.05], [-0.0, 4.75, 15.26], [-1.86, 2.44, 15.5], [-1.86, 6.34, 15.5], [0.0, 7.92, 15.73], [-1.86, 6.53, 17.95], [0.0, 4.22, 18.18], [-0.0, 0.33, 18.18], [1.86, 9.7, 18.42], [0.06, 0.54, 20.66], [-1.87, 5.99, 20.72], [-1.85, 2.14, 20.86], [-0.04, 11.42, 21.12], [-1.7, 2.41, 23.19], [-0.24, 7.81, 23.79], [0.12, 11.44, 23.63], [-2.03, 5.37, 23.28], [1.87, 4.27, 37.59], [1.25, 6.86, 37.39], [0.93, 2.32, 35.42], [0.31, 4.92, 35.31], [1.87, 4.26, 33.19], [-0.62, 2.97, 33.19], [0.92, 2.28, 31.01], [0.51, 4.85, 31.02], [1.9, 4.25, 28.67], [-0.38, 2.88, 28.87], [-6.05, 10.23, 26.18], [0.09, 4.9, 26.81], [0.01, 0.38, 37.59], [-0.61, 2.97, 37.39], [2.8, 6.21, 35.42], [2.17, 8.81, 35.31], [0.0, 0.37, 33.19], [1.24, 6.86, 33.19], [2.85, 6.25, 31.0], [2.22, 8.79, 31.03], [0.02, 0.37, 28.59], [1.45, 6.75, 28.89], [2.26, 5.89, 26.07], [2.04, 8.71, 26.81], [0.63, 9.46, 37.59], [-3.71, 4.27, 37.39], [-0.31, 7.51, 35.42], [-0.93, 10.1, 35.31], [0.62, 9.45, 33.19], [-1.86, 8.16, 33.19], [-0.32, 7.4, 30.89], [-0.78, 10.04, 31.08], [0.69, 9.46, 28.88], [-2.12, 8.23, 28.98], [-0.36, 7.46, 27.06], [-0.91, 10.14, 26.88], [-1.24, 5.57, 37.59], [-1.85, 8.16, 37.39], [-2.17, 3.62, 35.42], [-2.79, 6.21, 35.31], [-1.24, 5.56, 33.19], [-3.72, 4.26, 33.19], [-2.1, 3.7, 30.92], [-3.0, 6.28, 31.07], [-1.3, 5.53, 28.98], [-3.94, 4.33, 28.96], [-2.27, 3.65, 26.91], [-2.87, 6.17, 26.88], [-2.48, 10.76, 37.59], [-3.09, 13.35, 37.39], [-3.41, 8.81, 35.42], [-4.03, 11.4, 35.31], [-2.48, 10.75, 33.19], [-4.96, 9.45, 33.19], [-3.41, 8.9, 31.1], [-4.16, 11.45, 31.04], [-2.44, 10.8, 28.9], [-4.94, 9.49, 28.94], [-3.26, 8.78, 26.73], [-3.8, 11.35, 26.84], [-4.34, 6.86, 37.59], [-4.96, 9.46, 37.39], [-1.55, 12.7, 35.42], [-5.89, 7.51, 35.31], [-4.34, 6.86, 33.19], [-3.1, 13.35, 33.19], [-1.62, 12.64, 31.09], [-5.9, 7.52, 31.04], [-4.43, 6.85, 28.82], [-3.1, 13.36, 28.89], [-1.58, 12.79, 26.28], [-5.71, 7.64, 26.81]], "relaxed_positions_A": [[-5.58, 7.28, 7.41], [-3.72, 4.9, 7.21], [-0.0, 8.73, 7.53], [-1.86, 10.4, 7.71], [0.0, 9.0, 9.85], [-5.58, 6.66, 10.15], [-1.86, 10.63, 10.08], [-3.72, 12.18, 10.36], [-1.86, 10.75, 12.57], [0.0, 8.45, 12.81], [-3.72, 4.56, 12.81], [-5.58, 6.14, 13.05], [-3.72, 4.75, 15.26], [-1.86, 10.23, 15.5], [-5.58, 6.34, 15.5], [-3.72, 7.92, 15.73], [-5.58, 6.53, 17.95], [-3.72, 4.22, 18.18], [0.0, 8.12, 18.18], [-1.86, 9.7, 18.42], [0.03, 8.32, 20.64], [-5.58, 5.97, 20.94], [-1.87, 9.87, 20.89], [-3.83, 11.47, 21.31], [-1.92, 10.03, 23.18], [-3.69, 7.48, 23.64], [-3.66, 11.44, 23.83], [-1.73, 12.83, 24.42], [1.86, 7.28, 7.41], [-3.72, 12.69, 7.21], [-3.72, 8.73, 7.53], [-5.58, 10.4, 7.71], [-3.72, 9.0, 9.85], [1.86, 6.66, 10.15], [-5.59, 10.63, 10.08], [0.0, 4.4, 10.36], [-5.58, 10.75, 12.57], [-3.72, 8.45, 12.81], [-3.72, 12.34, 12.81], [1.86, 6.14, 13.05], [-3.72, 12.53, 15.26], [-5.58, 10.23, 15.5], [1.86, 6.34, 15.5], [0.0, 0.14, 15.73], [1.86, 6.53, 17.95], [-3.72, 12.01, 18.18], [-3.72, 8.12, 18.18], [-5.58, 9.7, 18.42], [-3.82, 8.3, 20.62], [1.9, 6.08, 21.05], [-5.6, 9.93, 20.79], [0.13, 3.75, 21.19], [-5.94, 10.29, 24.33], [0.04, 0.21, 23.68], [-0.19, 4.17, 23.66], [2.28, 5.69, 24.28], [-1.86, 7.28, 7.41], [0.0, 4.9, 7.21], [-0.0, 0.94, 7.53], [-1.86, 2.61, 7.71], [0.0, 1.22, 9.85], [-1.86, 6.66, 10.15], [-1.86, 2.84, 10.08], [-3.72, 4.4, 10.36], [-1.86, 2.97, 12.57], [0.0, 0.66, 12.81], [0.0, 4.56, 12.81], [-1.86, 6.14, 13.05], [0.0, 4.75, 15.26], [-1.86, 2.44, 15.5], [-1.86, 6.34, 15.5], [0.0, 7.92, 15.73], [-1.86, 6.53, 17.95], [0.0, 4.22, 18.18], [0.0, 0.33, 18.18], [1.86, 9.7, 18.42], [0.05, 0.55, 20.63], [-1.88, 5.98, 20.75], [-1.85, 2.15, 20.86], [-0.05, 11.43, 21.13], [-1.71, 2.38, 23.19], [-0.12, 7.84, 23.78], [0.1, 11.41, 23.64], [-2.05, 5.33, 23.3], [1.86, 4.25, 37.63], [1.24, 6.85, 37.43], [0.93, 2.3, 35.46], [0.3, 4.9, 35.35], [1.86, 4.25, 33.23], [-0.62, 2.95, 33.22], [0.96, 2.29, 31.03], [0.57, 4.82, 31.06], [1.91, 4.23, 28.72], [-0.34, 2.82, 28.9], [-6.09, 10.17, 26.26], [0.13, 4.86, 26.89], [-0.0, 0.36, 37.63], [-0.62, 2.96, 37.43], [2.79, 6.2, 35.46], [2.16, 8.79, 35.35], [-0.0, 0.36, 33.23], [1.24, 6.84, 33.22], [2.85, 6.19, 31.03], [2.42, 8.7, 31.04], [0.03, 0.34, 28.61], [1.48, 6.73, 28.93], [2.32, 5.96, 26.18], [2.04, 8.67, 26.84], [0.62, 9.44, 37.63], [-3.72, 4.25, 37.43], [-0.31, 7.49, 35.46], [-0.94, 10.09, 35.35], [0.62, 9.44, 33.23], [-1.86, 8.14, 33.22], [-0.28, 7.48, 30.95], [-1.13, 10.14, 31.11], [0.64, 9.4, 29.1], [-2.14, 8.22, 29.01], [-0.32, 7.46, 27.19], [-0.93, 10.14, 26.9], [-1.24, 5.55, 37.63], [-1.86, 8.15, 37.43], [-2.17, 3.6, 35.46], [-2.8, 6.2, 35.35], [-1.24, 5.55, 33.23], [-3.73, 4.25, 33.22], [-2.15, 3.58, 30.94], [-3.01, 6.25, 31.09], [-1.26, 5.53, 29.12], [-3.96, 4.33, 28.99], [-2.23, 3.55, 27.18], [-2.82, 6.16, 26.92], [-2.48, 10.74, 37.63], [-3.1, 13.34, 37.43], [-3.41, 8.79, 35.46], [-4.04, 11.39, 35.35], [-2.48, 10.74, 33.23], [-4.97, 9.44, 33.22], [-3.47, 8.8, 31.11], [-4.04, 11.39, 31.07], [-2.45, 10.78, 28.87], [-4.92, 9.45, 28.92], [-3.25, 8.77, 26.74], [-3.83, 11.35, 26.85], [-4.34, 6.85, 37.63], [-4.96, 9.44, 37.43], [-1.55, 12.68, 35.46], [-5.9, 7.49, 35.35], [-4.35, 6.84, 33.23], [-3.11, 13.33, 33.22], [-1.6, 12.7, 31.1], [-5.9, 7.51, 31.06], [-4.41, 6.83, 28.83], [-3.07, 13.34, 28.9], [-1.58, 12.75, 26.36], [-5.69, 7.59, 26.81]], "largest_force_eV_per_A": 0.015}, "notes_on_the_results": {"warnings": ["The slab of RbLaO₂ carries a field, by which its levels are put 0.33 eV lower at the interface than in its middle. The values are less sure for that."]}, "run_times": ["structure search with the learned potential PET-MAD and D3 (156 atoms): 303 s on 16 vCPUs (AMD EPYC).", "r²SCAN+rVV10 potentials and edges of a bulk crystal in our DFT code (4 atoms): 8 s on 16 vCPUs (AMD EPYC).", "HSE06 band edges of a bulk crystal in our DFT code (4 atoms): 8 s on 16 vCPUs (AMD EPYC).", "r²SCAN+rVV10 relaxation of a slab in our DFT code, 2 runs (156 atoms): 3,167 to 3,790 s each on 16 vCPUs (AMD EPYC).", "r²SCAN+rVV10 single point of a slab in our DFT code (156 atoms): 1,831 s on 60 vCPUs (Intel Xeon).", "r²SCAN+rVV10 relaxation of a slab in our DFT code, 2 runs (72 to 84 atoms): 55 to 358 s each on 16 vCPUs (Intel Xeon).", "r²SCAN+rVV10 single point of a slab in our DFT code, 2 runs (72 to 84 atoms): 96 to 198 s each on 16 vCPUs (AMD EPYC, Intel Xeon)."]}